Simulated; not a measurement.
{"formula": "Tc2O3F2", "space_group": "P-1", "property": "magnetic ordering temperature, exchange couplings and magnons", "method": {"name": "r²SCAN linear response, with a classical Monte Carlo", "program": "The DFT code and UppASD 6.0.2"}, "notes": ["The spins are turned slightly, with all the electrons free to relax, and the energy is mapped on E = −Σ J e·e over pairs of unit vectors, so a positive J favours parallel spins.", "The Curie–Weiss temperature is much rougher than an ordering temperature, and can have the wrong sign where couplings compete.", "A coupling's neighbours are the number of such pairs that an atom of its first site has, on average.", "An element's sites are numbered as they come in the structure.", "The remaining notes are on the crystal's structure and ground state.", "A non-collinear magnetic order, of which none was calculated, may be lower.", "r²SCAN can choose the wrong magnetic order, or give one to a crystal that really has none."], "caution": "Some of these results are doubtful; see the notes after them.", "structure": {"cell": {"a": 4.903, "b": 5.47, "c": 6.702, "alpha": 103.04, "beta": 110.28, "gamma": 91.47}, "sites": [["Tc", "2i", 0.0804, 0.1764, 0.1799], ["Tc", "2i", 0.3925, 0.2896, 0.7944], ["O", "2i", 0.1672, -0.0172, 0.7225], ["O", "2i", 0.2359, 0.8565, 0.1102], ["O", "2i", 0.3721, 0.3633, 0.0866], ["F", "2i", 0.028, 0.4763, 0.7052], ["F", "2i", 0.3994, 0.2519, 0.4837]], "relaxed_in": "r²SCAN", "starting_structure": "a guess, made by putting other elements into another crystal's structure, and relaxing or resizing it with learned potentials"}, "values": {"neel_temperature_K": null, "mean_field_temperature_K": 953, "curie_weiss_temperature_K": -1120, "model_keeps_the_order": true, "magnon_bandwidth_meV": 228, "fastest_magnon_speed_km_per_s": 41, "mean_spins_with_what_they_induce_μB": {"Tc1": 1.79, "Tc2": 2.37}, "chief_couplings": [{"pair": "Tc1–Tc1", "distance_Å": 2.58, "neighbours": 1, "spins": "opposed", "J_meV": -133.8}, {"pair": "Tc2–Tc2", "distance_Å": 3.0, "neighbours": 1, "spins": "opposed", "J_meV": -19.9}, {"pair": "Tc2–Tc2", "distance_Å": 4.91, "neighbours": 2, "spins": "parallel", "J_meV": 3.0}, {"pair": "Tc2–Tc2", "distance_Å": 4.91, "neighbours": 1, "spins": "parallel", "J_meV": -0.4}, {"pair": "Tc1–Tc2", "distance_Å": 3.47, "neighbours": 1, "spins": "opposed", "J_meV": -177.6}, {"pair": "Tc1–Tc2", "distance_Å": 3.58, "neighbours": 1, "spins": "parallel", "J_meV": -36.9}, {"pair": "Tc1–Tc2", "distance_Å": 3.64, "neighbours": 1, "spins": "parallel", "J_meV": -7.5}, {"pair": "Tc1–Tc2", "distance_Å": 3.66, "neighbours": 1, "spins": "opposed", "J_meV": -18.6}]}, "ground_state": {"method": "r²SCAN", "program": "dft", "energy_above_hull_meV_per_atom": 19, "magnetic_order": "antiferromagnetic"}, "notes_on_the_results": {"notes": ["The state that began with all its spins parallel has moments of quite other sizes, and lies 126 meV per spin above this order in r²SCAN, which is far less than in the model. So its spins don't follow the model, and none of these values can be relied on.", "In this calculation it is an insulator.", "All of one atom's couplings add up to: Tc1 +290, Tc2 +187 meV. In such a sum each counts as positive where it favours this order. The model fades them out between 7 and 14 Å, and each sum is of the faded ones, though the chief couplings are given whole. In the model, parallel spins lie 278 meV per spin above this order, with the structure held.", "This order isn't quite stable in the model, but cooling it in UppASD finds nothing that is lower by a thousandth of its energy.", "In a classical Monte Carlo (UppASD) it orders at 175 K, against 953 K in mean field. In one direction the order has next to no stiffness, so the Monte Carlo's figure depends much on the shape of the sample that was simulated, and isn't given as a value.", "The magnons are from linear spin-wave theory without anisotropy. The long waves' speed in the slowest direction couldn't be settled.", "The response is on a k-mesh of 96 points, with a smearing of 0.05 eV.", "With the same couplings, quantum spins that all had one S would have mean-field and Curie–Weiss temperatures (S + 1)/S times as large as these classical ones. But the model's moments differ in size, and if the real spins do too, no such factor holds.", "The remaining notes are on the crystal's structure and ground state.", "Without a U, the gap in r²SCAN of a compound with moments on an open d shell can be several times too narrow."]}, "run_times": {"this_property": ["r²SCAN single point (28 atoms, 48 k-points, spin-polarised, light settings): 14 s on 16 vCPUs (Intel Xeon).", "r²SCAN single point with exchange couplings (28 atoms, 96 k-points, spin-polarised): 13 min on 16 vCPUs (Intel Xeon).", "UppASD, classical Heisenberg Monte Carlo temperature scan with the model's ground state and spin waves (8 spins and 1,118 couplings per cell, supercells of some thousands of spins): 5.8 min on 2 vCPUs (AMD EPYC).", "Together these used 3.8 vCPU-hours."]}}